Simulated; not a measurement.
{"formula": "CrSnS3", "space_group": "R-3", "property": "altermagnetism and spin splitting", "method": {"name": "r²SCAN+rVV10", "program": "dft", "known_error": "Its classing of a given order agreed with a second analysis for all 137 antiferromagnets in our tests, so it is as sure as the calculated order and structure."}, "notes": ["These values belong to the calculated collinear order, which may well not be the real one, and another order would have others.", "The values leave out spin–orbit coupling.", "The remaining notes are on the crystal's structure and ground state.", "Without a U, the gap in r²SCAN+rVV10 of a compound with moments on an open d shell can be several times too narrow.", "r²SCAN+rVV10 can choose the wrong magnetic order, or give one to a crystal that really has none."], "caution": "The crystal's structure or ground state is in some doubt; see the notes after the results.", "values": {"is_altermagnet": false, "largest_spin_moment_within_a_sphere_μB": 2.75}, "structure": {"cell": {"a": 6.187, "c": 37.921}, "sites": [["Cr", "6c", 0, 0, 0.0899], ["Cr", "6c", 0, 0, 0.424], ["Sn", "6c", 0, 0, 0.2319], ["Sn", "6c", 0, 0, 0.3219], ["S", "18f", 0, 0.3405, 0.7215], ["S", "18f", 0.0016, 0.6339, 0.7933]], "relaxed_in": "r²SCAN+rVV10", "starting_structure": "a guess, made by putting other elements into a structure that a learned potential had relaxed, and scaling its cell"}, "ground_state": {"method": "r²SCAN+rVV10", "program": "dft", "energy_above_hull_meV_per_atom": 65, "magnetic_order": "antiferromagnetic", "kind_of_order_is_decided_in_this_method": false}, "notes_on_the_results": {"notes": ["In the calculated order, spins are parallel out to 6.81 Å, and opposed in 1/4 of the Cr1–Cr1 pairs at 6.83 Å and in none of the Cr1–Cr2 pairs at 7.14 Å. An element's sites are numbered as they come in the structure. The real crystal's pattern can be another.", "It isn't an altermagnet, since a translation takes one spin's atoms to the other's, which makes the two spins' bands the same at every k-point. None of the orders that were searched is one.", "The remaining notes are on the crystal's structure and ground state.", "The crystal's relaxation began in space group R-3 with 10 atoms in the primitive cell, and didn't keep that symmetry.", "The magnetic order is undecided, since the lowest states are too close to rank with confidence.", "The pattern of the opposed spins is in doubt, since the order that was lowest in rougher runs seems to lack a change of structure by which the ground state gained."]}}